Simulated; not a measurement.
{"formula": "CeCm4N5", "space_group": "R-3m", "property": "magnetic ground state among collinear orders", "method": {"name": "r²SCAN", "program": "dft", "known_error": "On compounds of Ce, Yb and the actinides in our tests, it told rightly whether a magnet has a net moment or is an antiferromagnet in 29 of 41, and gave moments to 30 of 43 that have no magnetic order."}, "notes": ["The moments are spins alone, and a site's is that within a sphere whose radius is about 0.4 of its atom's shortest bond.", "A label such as Cm1 counts that element's sites, in the structure's order.", "The values with spin–orbit coupling rest on a further run, with no atom moved and the spins started along c. All the others leave it out.", "Nearly all the compounds of Cm from which the hull is built are copies of like elements' compounds, so a missing competing phase is likelier than usual.", "r²SCAN leaves the 4f electron of trivalent Ce at the Fermi level, which can make an insulator a metal. A partly filled 4f shell has several states in r²SCAN, and a calculation can end in one that is up to 0.1 eV per atom above the lowest.", "r²SCAN can give a metal moments that are too large, or that the real one lacks, and can choose the wrong order.", "The moment on Ce is the spin alone, without the orbital moment, which opposes the spin and is usually larger."], "caution": "Some of these results are doubtful; see the notes after them.", "values": {"magnetic_order": "ferromagnetic", "kind_of_order_is_decided_in_this_method": false, "net_moment_μB_per_formula_unit": 27.48, "magnetisation_T": 2.0, "site_moments_μB": {"Ce": -0.4, "Cm1": 6.52, "Cm2": 6.49, "N1": -0.15, "N2": -0.15, "N3": -0.05}, "spin_polarisation_at_fermi_level_percent": -53, "with_spin_orbit": {"sizes_of_spin_moments_μB": {"Ce": 0.4, "Cm": 6.31, "N": {"from": 0.06, "to": 0.16}}, "net_spin_moment_μB_per_formula_unit": 26.67}, "without_it_on_the_same_k_points": {"sizes_of_spin_moments_μB": {"Ce": 0.43, "Cm": 6.5, "N": {"from": 0.05, "to": 0.16}}, "net_spin_moment_μB_per_formula_unit": 27.36}, "list_of_orders": [{"order": "parallel spins", "energy_meV_per_magnetic_atom": 0}, {"order": "spins opposed in none of the Cm1–Cm2 pairs at 3.55 Å, none of the Cm1–Cm1 pairs at 3.55 Å, none at 5.03 Å, none of the Cm1–Cm2 pairs at 5.03 Å, all of the Cm2–Cm2 pairs at 6.24 Å and half of the Ce–Cm2 pairs at 3.59 Å (0.5 μB on Ce)", "energy_meV_per_magnetic_atom": 1.9}, {"order": "spins opposed in half of the Cm1–Cm2 pairs at 3.55 Å, none of the Cm1–Cm1 pairs at 3.55 Å, none at 5.03 Å, half of the Cm1–Cm2 pairs at 5.03 Å, all of the Cm2–Cm2 pairs at 6.24 Å and half of the Ce–Cm2 pairs at 3.59 Å", "energy_meV_per_magnetic_atom": 3.6}, {"order": "spins opposed in all of the Cm1–Cm2 pairs at 3.55 Å, all of the Cm1–Cm1 pairs at 3.55 Å, all at 5.03 Å, all of the Cm1–Cm2 pairs at 5.03 Å, all of the Cm2–Cm2 pairs at 6.24 Å and half of the Ce–Cm2 pairs at 3.59 Å", "energy_meV_per_magnetic_atom": 30}]}, "structure": {"cell": {"a": 3.565, "c": 43.686}, "sites": [["Ce", "3a", 0, 0, 0], ["Cm", "6c", 0, 0, 0.1998], ["Cm", "6c", 0, 0, 0.4008], ["N", "3b", 0, 0, 0.5], ["N", "6c", 0, 0, 0.0998], ["N", "6c", 0, 0, 0.3006]], "relaxed_in": "r²SCAN", "starting_structure": "a guess, made by putting other elements into another crystal's structure, with its cell estimated from like compounds, by learned potentials and a fit to DFT's volumes"}, "ground_state": {"method": "r²SCAN", "program": "dft", "energy_above_hull_meV_per_atom": 0}, "notes_on_the_results": {"notes": ["By their coarse meshes of k-points, the list's energies can be several meV off.", "The polarisation is averaged over about 0.1 eV, and is negative since it favours the minority spin.", "The magnetic order is undecided, since the lowest states are too close to rank with confidence. One of them has opposed spins and no net moment, and the values are for another. The pairs of Cm spins that N bridges at over 140° are Cm–N–Cm at 5.03 Å (179 to 180°). The opposed moments on Ce are too small to count in the order's name, and over 0.5 μB they would make it ferrimagnetic.", "This is the lowest state found from 27 collinear starts. The list's distances and energies, per Cm, are from rougher runs with fewer k-points, on the structure relaxed from parallel spins. With the two compared states relaxed and with the full k-points, the best other state lies 1.2 meV per Cm higher. The list leaves out further states, from +5.3 up."]}}